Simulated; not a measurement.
{"material": "Fddd Sc₂Te₃(001) on P2₁/c La₂SiO₅(10-1)", "family": "junctions of semiconductors and insulators", "design": {"substrate": "La2SiO5", "film": "Sc2Te3", "fit": 1}, "method": "One abrupt interface between two stoichiometric slabs in vacuum, at 0 K, with the film strained to the substrate. Indices are on the axes of each space group's standard setting. Each crystal was relaxed beforehand in r²SCAN+rVV10 in VASP. The learned potential PET-MAD ranked its faces and endings, and with D3 chose the arrangement, and but for magnetic metals and some other magnets set the film's thinning and inner displacements and each slab's far face, which DFT holds as they are. r²SCAN+rVV10 in our DFT code (PAW, 480 eV, dipole correction) relaxed up to 6 Å on each side of the interface, and the same atoms of each slab alone, for up to three pairs of endings. The values are those of the pair with the highest work of separation less the cost of its two cuts, which is the potential's less what the bare slabs gain in DFT. Band edges are those of the unstrained bulk crystals in HSE06, plus any spin–orbit shift from r²SCAN in VASP, lined up by the atoms' potentials in each slab's middle, and followed to the interface along any field there.", "check_against_measurements": {"summary": "The valence offsets were compared with published measurements on 103 pairs, whatever face was measured, and the conduction offsets on 40, many of them derived from measured gaps. They were 0.91 and 0.93 eV off (root mean square). Half of the valence offsets were within 0.38 eV, but 19 missed by over 1 eV, and the worst by 3.9 eV. Sorted afterwards, those with a face that is said to be made neutral by a partly filled plane, or with a warning of a field, did no better than predicting no change, and those with a gap of over 6 eV were about 1.2 eV off. The work and the dipole are unchecked. About a fifth of the library was added after this comparison: most of its magnets, ordered alloys and semimetals, every crystal of over 24 atoms, and those with Pr, Nd or a noble gas.", "properties": {"valence offset": {"bar": "missed, with a mean error in a change of 0.92 eV, against a bar of 0.35 and 1.76 for predicting no change", "least_change_taken_as_resolved": "0.95 eV"}, "conduction offset": {"bar": "missed, with a mean error in a change of 0.70 eV, against a bar of 0.35 and 1.42 for predicting no change", "least_change_taken_as_resolved": "0.95 eV"}}}, "warnings": ["Only those faces of La₂SiO₅ that have small cells were tried, so it may have one of lower energy.", "Nothing tests how far the two crystals would react in time, or whether this interface could be grown. Other faces, endings or oxygen contents can give very different values."], "caution": "Some of these results are doubtful; see the notes after them.", "substrate": {"formula": "La2SiO5", "space_group": "P2_1/c", "lattice_lengths_A": [9.279, 7.502, 7.012], "face": "(10-1)", "cells_in_the_ending": 1, "outer_planes_before_relaxing": "O₂, O₃ at 0.4 Å, La₂Si at 1.0 Å, La₂Si at 1.3 Å", "on_the_relaxed_bare_face": "each element's outermost atom lies at a depth of 0.0 Å for O, 0.9 Å for La and 1.0 Å for Si", "hse06_gap_eV": 6.24, "r2scan_rvv10_gap_without_spin_orbit_coupling_eV": 5.07, "spin_orbit_coupling_included": true, "bare_ionisation_energy_eV": 6.97, "bare_electron_affinity_eV": 0.73}, "film": {"formula": "Sc2Te3", "space_group": "Fddd", "lattice_lengths_A": [8.261, 11.688, 24.725], "face": "(001)", "cells_in_the_ending": 1, "outer_planes_before_relaxing": "ScTe₂, Sc₂Te₂ at 2.1 Å", "on_the_relaxed_bare_face": "each element's outermost atom lies at a depth of 0.0 Å for Te and 0.5 Å for Sc", "note": "The lattice lengths are the unstrained crystal's, and the bare levels the strained film's.", "hse06_gap_eV": 0.33, "r2scan_rvv10_gap_without_spin_orbit_coupling_eV": 0.25, "spin_orbit_coupling_included": true, "bare_ionisation_energy_eV": 4.73, "bare_electron_affinity_eV": 4.4}, "fit": "3 cells of Sc₂Te₃(001) on 2 of La₂SiO₅(10-1), with [110] along [010], in 145.3 Å² and 312 atoms; the film is strained by +4.8% and −4.3% in the plane and +0.5% along its normal", "values": {"valence_offset_eV": 3.56, "conduction_offset_eV": -2.35, "work_of_separation_J_per_m2": 1.0, "shortest_distance_across_A": 2.01, "interface_dipole_eV": 1.32, "alignment": "straddling (type I), with the lower conduction edge in Sc₂Te₃ and the higher valence edge in Sc₂Te₃"}, "standard_errors": {}, "definitions": {"valence_offset_eV": "The film's valence edge less the substrate's.", "conduction_offset_eV": "The film's conduction edge less the substrate's.", "work_of_separation_J_per_m2": "The energy to part the interface into two relaxed slabs, with the film still strained.", "shortest_distance_across_A": "The shortest distance between an atom of the substrate and one of the film.", "interface_dipole_eV": "How far joining raises the film's levels against the substrate's, from where a common vacuum level puts them."}, "search": ["the learned potential PET-MAD, with D3's dispersion, relaxed 32 placings, and has a work of separation of 1.04 J/m² for this one", "La₂SiO₅ ends, before relaxing and in one cell of its face, in O₂, O₃ at 0.4 Å, La₂Si at 1.0 Å, La₂Si at 1.3 Å", "Sc₂Te₃ ends, before relaxing and in one cell of its face, in ScTe₂, Sc₂Te₂ at 2.1 Å"], "other_endings": [], "bonding": "shortest distance across 2.01 Å (Sc–O, the film's atom first); contacts within 1.17 times their covalent radii and 0.7 Å of both atoms' shortest: Sc–O 3.4 per nm² at 2.01–2.21 Å, Sc–Si 0.7 per nm² at 2.82 Å, Te–La 5.5 per nm² at 3.11–4.01 Å", "structure": {"cell_A": [[7.502, 0.0, 0.0], [0.0, 19.363, 0.0], [0.0, 0.0, 56.0]], "symbols": "O O O O O La La Si Si La La O O O O O O O O O O La La Si Si La La O O O O O O O O O O La La Si Si La La O O O O O O O O O O La La Si Si La La O O O O O O O O O O La La Si Si La La O O O O O O O O O O La La Si Si La La O O O O O O O O O O La La Si Si La La O O O O O O O O O O La La Si Si La La O O O O O O O O O O La La Si Si La La O O O O O O O O O O La La Si Si La La O O O O O O O O O O La La Si Si La La O O O O O O O O O O La La Si Si La La O O O O O Te Te Sc Sc Te Te Sc Sc Te Te Te Te Sc Sc Te Te Sc Sc Te Te Te Te Sc Sc Te Te Sc Sc Te Te Te Te Sc Sc Te Te Sc Sc Te Te Te Te Sc Sc Te Te Sc Sc Te Te Te Te Sc Sc Te Te Sc Sc Te Te Te Te Sc Sc Te Te Sc Sc Te Te Te Te Sc Sc Te Te Sc Sc Te Te Te Te Sc Sc Te Te Sc Sc Te Te Te Te Sc Sc Te Te Sc Sc Te Te Te Te Sc Sc Te Te Sc Sc Te Te Te Te Sc Sc Te Te Sc Sc Te Te", "substrate_atoms": 192, "positions_from_the_learned_potential_A": [[0.63, 5.78, 6.68], [3.93, 2.33, 6.95], [2.77, 9.48, 7.1], [5.67, 4.46, 7.23], [6.58, 9.47, 7.33], [2.7, 4.43, 7.52], [0.91, 8.07, 7.6], [6.99, 5.23, 7.72], [3.11, 1.22, 7.81], [4.74, 8.19, 8.01], [6.19, 2.09, 7.99], [2.89, 6.65, 8.3], [1.83, 2.0, 8.41], [6.57, 6.59, 8.57], [0.35, 4.16, 8.62], [4.26, 0.77, 8.93], [3.22, 4.27, 9.8], [7.19, 0.87, 10.1], [0.99, 8.15, 10.1], [5.61, 2.99, 10.27], [4.7, 7.98, 10.36], [1.1, 2.95, 10.61], [2.81, 6.58, 10.74], [4.33, 3.73, 10.89], [0.56, 9.49, 10.96], [6.57, 6.62, 11.1], [4.9, 0.58, 11.23], [0.97, 5.25, 11.51], [1.84, 0.55, 11.59], [4.74, 5.08, 11.72], [3.47, 2.67, 11.79], [6.97, 8.92, 12.05], [0.53, 2.81, 12.99], [4.03, 9.06, 13.25], [2.76, 6.65, 13.32], [5.65, 1.49, 13.45], [6.55, 6.49, 13.54], [2.6, 1.5, 13.82], [0.94, 5.1, 13.94], [6.92, 2.26, 14.07], [3.17, 8.0, 14.16], [4.69, 5.16, 14.29], [6.35, 8.77, 14.4], [2.8, 3.77, 14.69], [1.89, 8.77, 14.77], [6.51, 3.61, 14.91], [0.28, 1.21, 14.98], [4.28, 7.45, 15.24], [3.22, 1.35, 16.17], [7.22, 7.59, 16.43], [0.99, 5.19, 16.5], [5.61, 0.03, 16.64], [4.7, 5.03, 16.72], [1.15, 0.03, 17.01], [2.82, 3.64, 17.12], [4.34, 0.79, 17.25], [0.58, 6.54, 17.34], [6.57, 3.7, 17.47], [4.91, 7.3, 17.59], [0.95, 2.31, 17.87], [1.86, 7.31, 17.96], [4.74, 2.14, 18.09], [3.47, 9.42, 18.16], [6.97, 5.98, 18.42], [0.53, 9.56, 19.36], [4.05, 6.08, 19.61], [2.8, 3.69, 19.69], [5.61, 8.28, 19.79], [6.57, 3.54, 19.91], [2.64, 8.21, 20.2], [0.97, 2.16, 20.3], [6.91, 8.99, 20.41], [3.2, 5.03, 20.53], [4.74, 2.17, 20.66], [6.35, 5.81, 20.74], [2.83, 0.81, 21.06], [1.94, 5.8, 21.14], [6.6, 0.64, 21.37], [0.25, 7.83, 21.21], [4.32, 4.48, 21.6], [3.19, 7.96, 22.59], [7.32, 4.71, 22.76], [1.17, 2.38, 22.85], [5.54, 6.71, 23.07], [4.77, 2.11, 23.08], [1.11, 6.88, 23.3], [2.82, 0.73, 23.45], [4.32, 7.54, 23.73], [0.64, 3.66, 23.71], [6.67, 0.83, 23.97], [5.09, 4.39, 23.88], [0.87, 9.1, 23.66], [1.85, 4.47, 24.43], [4.77, 8.99, 24.29], [3.49, 6.53, 24.75], [7.0, 3.07, 24.69], [0.63, 15.47, 6.68], [3.93, 12.01, 6.95], [2.77, 19.16, 7.1], [5.67, 14.14, 7.23], [6.58, 19.15, 7.33], [2.7, 14.11, 7.52], [0.91, 17.75, 7.6], [6.99, 14.91, 7.72], [3.11, 10.9, 7.81], [4.74, 17.87, 8.01], [6.19, 11.77, 7.99], [2.89, 16.33, 8.3], [1.83, 11.68, 8.41], [6.57, 16.27, 8.57], [0.35, 13.84, 8.62], [4.26, 10.45, 8.93], [3.22, 13.95, 9.8], [7.19, 10.56, 10.1], [0.99, 17.84, 10.1], [5.61, 12.68, 10.27], [4.7, 17.66, 10.36], [1.1, 12.64, 10.61], [2.81, 16.26, 10.74], [4.33, 13.41, 10.89], [0.56, 19.17, 10.96], [6.57, 16.3, 11.1], [4.9, 10.26, 11.23], [0.97, 14.93, 11.51], [1.84, 10.23, 11.59], [4.74, 14.76, 11.72], [3.47, 12.35, 11.79], [6.97, 18.6, 12.05], [0.53, 12.5, 12.99], [4.03, 18.74, 13.25], [2.76, 16.34, 13.32], [5.65, 11.17, 13.45], [6.55, 16.17, 13.54], [2.6, 11.18, 13.82], [0.94, 14.78, 13.94], [6.92, 11.94, 14.07], [3.17, 17.69, 14.16], [4.69, 14.84, 14.29], [6.35, 18.45, 14.4], [2.8, 13.45, 14.69], [1.89, 18.45, 14.77], [6.51, 13.29, 14.91], [0.28, 10.89, 14.98], [4.28, 17.13, 15.24], [3.22, 11.03, 16.17], [7.22, 17.27, 16.43], [0.99, 14.87, 16.5], [5.61, 9.71, 16.64], [4.7, 14.71, 16.72], [1.15, 9.71, 17.01], [2.82, 13.32, 17.12], [4.34, 10.48, 17.25], [0.58, 16.22, 17.34], [6.57, 13.38, 17.47], [4.91, 16.98, 17.59], [0.95, 11.99, 17.87], [1.86, 16.99, 17.96], [4.74, 11.83, 18.09], [3.47, 19.1, 18.16], [6.97, 15.67, 18.42], [0.53, 19.24, 19.36], [4.04, 15.79, 19.61], [2.79, 13.39, 19.72], [5.63, 17.98, 19.84], [6.58, 13.23, 19.93], [2.61, 17.91, 20.19], [0.97, 11.82, 20.31], [6.94, 18.67, 20.46], [3.19, 14.75, 20.54], [4.73, 11.91, 20.69], [6.41, 15.49, 20.79], [2.86, 10.47, 21.07], [1.92, 15.5, 21.18], [6.53, 10.3, 21.32], [0.3, 17.52, 21.24], [4.33, 14.22, 21.6], [3.28, 17.76, 22.56], [7.19, 14.34, 22.98], [1.01, 11.97, 22.79], [5.63, 16.48, 22.98], [4.76, 11.88, 23.12], [1.18, 16.51, 23.44], [2.84, 10.35, 23.46], [4.43, 17.32, 23.62], [0.74, 13.31, 23.7], [6.59, 10.42, 23.82], [4.75, 14.15, 23.93], [0.89, 18.76, 23.7], [2.1, 14.11, 24.01], [4.82, 18.68, 24.48], [3.67, 16.45, 24.79], [7.38, 12.64, 24.97], [0.54, 13.27, 49.32], [3.41, 16.26, 49.32], [5.72, 14.77, 48.78], [4.47, 17.99, 47.25], [7.01, 16.51, 47.05], [4.44, 13.02, 47.06], [1.98, 14.76, 47.28], [5.73, 14.76, 45.08], [3.26, 16.35, 45.14], [0.69, 13.18, 45.14], [4.45, 13.16, 43.05], [7.0, 16.37, 43.05], [1.97, 14.77, 43.02], [5.73, 14.76, 40.99], [0.73, 13.11, 40.99], [3.23, 16.42, 40.99], [3.23, 11.54, 40.98], [1.98, 14.77, 38.96], [7.02, 16.35, 38.92], [4.43, 13.18, 38.92], [3.18, 16.41, 36.85], [0.77, 13.12, 36.84], [0.73, 17.99, 36.8], [1.98, 14.76, 34.79], [4.48, 13.2, 34.77], [6.98, 16.34, 34.77], [6.98, 11.54, 34.77], [3.23, 11.54, 32.74], [0.75, 13.14, 32.71], [3.2, 16.39, 32.71], [6.88, 16.43, 30.68], [4.55, 13.16, 30.74], [6.98, 11.51, 30.67], [0.62, 17.98, 28.55], [3.17, 16.29, 28.62], [0.85, 13.41, 28.93], [5.69, 14.83, 28.66], [4.27, 17.73, 26.39], [4.47, 12.99, 26.82], [6.88, 16.31, 26.45], [3.04, 6.81, 49.32], [5.91, 9.81, 49.32], [0.72, 8.31, 48.78], [6.98, 11.54, 47.25], [2.01, 10.05, 47.05], [6.94, 6.57, 47.06], [4.48, 8.31, 47.28], [0.73, 8.31, 45.08], [5.76, 9.9, 45.14], [3.19, 6.72, 45.14], [6.95, 6.7, 43.05], [2.0, 9.92, 43.05], [4.47, 8.31, 43.02], [0.73, 8.31, 40.99], [3.23, 6.66, 40.99], [5.73, 9.97, 40.99], [5.73, 5.08, 40.98], [4.48, 8.31, 38.96], [2.02, 9.9, 38.92], [6.93, 6.72, 38.92], [5.68, 9.95, 36.85], [3.27, 6.67, 36.84], [3.23, 11.54, 36.8], [4.48, 8.31, 34.79], [6.98, 6.74, 34.77], [1.98, 9.88, 34.77], [1.98, 5.08, 34.77], [5.73, 5.08, 32.74], [3.25, 6.69, 32.71], [5.7, 9.93, 32.71], [1.89, 9.85, 30.76], [7.06, 6.7, 30.62], [2.02, 5.1, 30.54], [3.26, 11.41, 28.82], [5.87, 9.96, 28.46], [3.35, 6.83, 28.57], [0.79, 8.27, 28.53], [7.22, 12.03, 26.87], [7.18, 6.67, 26.36], [1.88, 10.12, 26.64], [5.54, 0.36, 49.32], [0.9, 3.35, 49.32], [3.22, 1.86, 48.78], [1.97, 5.08, 47.25], [4.51, 3.6, 47.05], [1.94, 0.11, 47.06], [6.98, 1.85, 47.28], [3.23, 1.86, 45.08], [0.76, 3.44, 45.14], [5.69, 0.27, 45.14], [1.95, 0.25, 43.05], [4.5, 3.46, 43.05], [6.98, 1.86, 43.02], [3.23, 1.86, 40.99], [5.73, 0.2, 40.99], [0.73, 3.51, 40.99], [0.73, 17.99, 40.98], [6.98, 1.86, 38.96], [4.52, 3.45, 38.92], [1.93, 0.27, 38.92], [0.68, 3.5, 36.85], [5.77, 0.22, 36.84], [5.73, 5.09, 36.8], [6.98, 1.85, 34.79], [1.98, 0.29, 34.77], [4.48, 3.43, 34.77], [4.48, 17.99, 34.77], [0.73, 17.99, 32.74], [5.75, 0.24, 32.71], [0.7, 3.48, 32.71], [4.5, 3.51, 30.62], [1.93, 0.22, 30.65], [4.44, 18.04, 30.58], [5.86, 5.11, 28.54], [0.86, 3.56, 28.37], [5.61, 0.19, 28.38], [3.14, 1.85, 28.69], [2.4, 5.36, 26.19], [1.95, 0.23, 26.6], [4.45, 3.37, 26.71]], "relaxed_positions_A": [[0.63, 5.78, 6.68], [3.93, 2.33, 6.95], [2.77, 9.48, 7.1], [5.67, 4.46, 7.23], [6.58, 9.47, 7.33], [2.7, 4.43, 7.52], [0.91, 8.07, 7.6], [6.99, 5.23, 7.72], [3.11, 1.22, 7.81], [4.74, 8.19, 8.01], [6.19, 2.09, 7.99], [2.89, 6.65, 8.3], [1.83, 2.0, 8.41], [6.57, 6.59, 8.57], [0.35, 4.16, 8.62], [4.26, 0.77, 8.93], [3.22, 4.27, 9.8], [7.19, 0.87, 10.1], [0.99, 8.15, 10.1], [5.61, 2.99, 10.27], [4.7, 7.98, 10.36], [1.1, 2.95, 10.61], [2.81, 6.58, 10.74], [4.33, 3.73, 10.89], [0.56, 9.49, 10.96], [6.57, 6.62, 11.1], [4.9, 0.58, 11.23], [0.97, 5.25, 11.51], [1.84, 0.55, 11.59], [4.74, 5.08, 11.72], [3.47, 2.67, 11.79], [6.97, 8.92, 12.05], [0.53, 2.81, 12.99], [4.03, 9.06, 13.25], [2.76, 6.65, 13.32], [5.65, 1.49, 13.45], [6.55, 6.49, 13.54], [2.6, 1.5, 13.82], [0.94, 5.1, 13.94], [6.92, 2.26, 14.07], [3.17, 8.0, 14.16], [4.69, 5.16, 14.29], [6.35, 8.77, 14.4], [2.8, 3.77, 14.69], [1.89, 8.77, 14.77], [6.51, 3.61, 14.91], [0.28, 1.21, 14.98], [4.28, 7.45, 15.24], [3.22, 1.35, 16.17], [7.22, 7.59, 16.43], [0.99, 5.19, 16.5], [5.61, 0.03, 16.64], [4.7, 5.03, 16.72], [1.15, 0.03, 17.01], [2.82, 3.64, 17.12], [4.34, 0.79, 17.25], [0.58, 6.54, 17.34], [6.57, 3.7, 17.47], [4.91, 7.3, 17.59], [0.95, 2.31, 17.87], [1.86, 7.31, 17.96], [4.74, 2.14, 18.09], [3.47, 9.42, 18.16], [6.97, 5.98, 18.42], [0.53, 9.56, 19.36], [4.04, 6.09, 19.61], [2.78, 3.69, 19.68], [5.6, 8.27, 19.8], [6.57, 3.54, 19.91], [2.62, 8.21, 20.2], [0.96, 2.16, 20.31], [6.9, 8.99, 20.41], [3.18, 5.04, 20.52], [4.73, 2.18, 20.66], [6.34, 5.82, 20.74], [2.83, 0.81, 21.06], [1.92, 5.82, 21.13], [6.58, 0.64, 21.36], [0.25, 7.84, 21.22], [4.3, 4.48, 21.59], [3.2, 7.96, 22.59], [7.31, 4.72, 22.77], [1.17, 2.38, 22.86], [5.55, 6.7, 23.07], [4.75, 2.11, 23.07], [1.12, 6.87, 23.32], [2.83, 0.7, 23.44], [4.33, 7.54, 23.73], [0.64, 3.66, 23.72], [6.67, 0.84, 23.95], [5.06, 4.38, 23.87], [0.87, 9.1, 23.68], [1.83, 4.49, 24.45], [4.77, 8.99, 24.3], [3.49, 6.52, 24.75], [6.98, 3.07, 24.69], [0.63, 15.47, 6.68], [3.93, 12.01, 6.95], [2.77, 19.16, 7.1], [5.67, 14.14, 7.23], [6.58, 19.15, 7.33], [2.7, 14.11, 7.52], [0.91, 17.75, 7.6], [6.99, 14.91, 7.72], [3.11, 10.9, 7.81], [4.74, 17.87, 8.01], [6.19, 11.77, 7.99], [2.89, 16.33, 8.3], [1.83, 11.68, 8.41], [6.57, 16.27, 8.57], [0.35, 13.84, 8.62], [4.26, 10.45, 8.93], [3.22, 13.95, 9.8], [7.19, 10.56, 10.1], [0.99, 17.84, 10.1], [5.61, 12.68, 10.27], [4.7, 17.66, 10.36], [1.1, 12.64, 10.61], [2.81, 16.26, 10.74], [4.33, 13.41, 10.89], [0.56, 19.17, 10.96], [6.57, 16.3, 11.1], [4.9, 10.26, 11.23], [0.97, 14.93, 11.51], [1.84, 10.23, 11.59], [4.74, 14.76, 11.72], [3.47, 12.35, 11.79], [6.97, 18.6, 12.05], [0.53, 12.5, 12.99], [4.03, 18.74, 13.25], [2.76, 16.34, 13.32], [5.65, 11.17, 13.45], [6.55, 16.17, 13.54], [2.6, 11.18, 13.82], [0.94, 14.78, 13.94], [6.92, 11.94, 14.07], [3.17, 17.69, 14.16], [4.69, 14.84, 14.29], [6.35, 18.45, 14.4], [2.8, 13.45, 14.69], [1.89, 18.45, 14.77], [6.51, 13.29, 14.91], [0.28, 10.89, 14.98], [4.28, 17.13, 15.24], [3.22, 11.03, 16.17], [7.22, 17.27, 16.43], [0.99, 14.87, 16.5], [5.61, 9.71, 16.64], [4.7, 14.71, 16.72], [1.15, 9.71, 17.01], [2.82, 13.32, 17.12], [4.34, 10.48, 17.25], [0.58, 16.22, 17.34], [6.57, 13.38, 17.47], [4.91, 16.98, 17.59], [0.95, 11.99, 17.87], [1.86, 16.99, 17.96], [4.74, 11.83, 18.09], [3.47, 19.1, 18.16], [6.97, 15.67, 18.42], [0.53, 19.24, 19.36], [4.02, 15.8, 19.61], [2.77, 13.39, 19.71], [5.62, 17.97, 19.84], [6.58, 13.23, 19.92], [2.6, 17.9, 20.19], [0.96, 11.82, 20.31], [6.93, 18.67, 20.46], [3.17, 14.75, 20.53], [4.71, 11.92, 20.68], [6.4, 15.5, 20.79], [2.86, 10.47, 21.07], [1.9, 15.51, 21.17], [6.51, 10.31, 21.3], [0.3, 17.52, 21.24], [4.31, 14.22, 21.6], [3.29, 17.74, 22.57], [7.19, 14.34, 22.97], [1.0, 11.97, 22.79], [5.64, 16.48, 22.99], [4.74, 11.88, 23.12], [1.17, 16.5, 23.44], [2.83, 10.33, 23.46], [4.44, 17.32, 23.63], [0.73, 13.31, 23.7], [6.59, 10.42, 23.81], [4.73, 14.14, 23.92], [0.88, 18.75, 23.7], [2.1, 14.11, 24.02], [4.82, 18.68, 24.49], [3.69, 16.45, 24.81], [7.37, 12.64, 24.97], [0.55, 13.28, 49.37], [3.41, 16.28, 49.37], [5.73, 14.78, 48.83], [4.48, 18.01, 47.31], [7.02, 16.52, 47.11], [4.45, 13.04, 47.11], [1.98, 14.78, 47.33], [5.73, 14.78, 45.13], [3.27, 16.37, 45.19], [0.7, 13.19, 45.19], [4.46, 13.17, 43.1], [7.01, 16.39, 43.1], [1.98, 14.78, 43.07], [5.74, 14.78, 41.05], [0.74, 13.13, 41.04], [3.23, 16.44, 41.04], [3.23, 11.55, 41.03], [1.98, 14.78, 39.01], [7.03, 16.37, 38.97], [4.44, 13.2, 38.97], [3.19, 16.42, 36.9], [0.78, 13.14, 36.9], [0.73, 18.01, 36.85], [1.98, 14.78, 34.84], [4.48, 13.21, 34.82], [6.99, 16.36, 34.82], [6.99, 11.55, 34.82], [3.23, 11.55, 32.79], [0.76, 13.16, 32.76], [3.2, 16.4, 32.77], [6.89, 16.45, 30.72], [4.55, 13.18, 30.79], [6.99, 11.53, 30.72], [0.62, 18.0, 28.59], [3.17, 16.32, 28.66], [0.86, 13.42, 28.97], [5.69, 14.85, 28.71], [4.28, 17.73, 26.41], [4.48, 13.04, 26.86], [6.9, 16.31, 26.49], [3.05, 6.83, 49.37], [5.91, 9.82, 49.37], [0.73, 8.33, 48.83], [6.98, 11.55, 47.31], [2.02, 10.07, 47.11], [6.95, 6.58, 47.11], [4.49, 8.32, 47.33], [0.73, 8.33, 45.13], [5.77, 9.91, 45.19], [3.2, 6.74, 45.19], [6.96, 6.72, 43.1], [2.01, 9.94, 43.1], [4.48, 8.33, 43.07], [0.74, 8.33, 41.05], [3.24, 6.67, 41.04], [5.74, 9.98, 41.04], [5.73, 5.1, 41.03], [4.48, 8.33, 39.01], [2.03, 9.92, 38.97], [6.94, 6.74, 38.97], [5.69, 9.97, 36.9], [3.28, 6.69, 36.9], [3.23, 11.56, 36.85], [4.48, 8.32, 34.84], [6.99, 6.76, 34.82], [1.99, 9.9, 34.82], [1.98, 5.1, 34.82], [5.73, 5.1, 32.79], [3.26, 6.71, 32.76], [5.7, 9.95, 32.77], [1.9, 9.86, 30.79], [7.07, 6.71, 30.66], [2.03, 5.1, 30.59], [3.28, 11.45, 28.86], [5.87, 9.98, 28.5], [3.35, 6.84, 28.6], [0.8, 8.3, 28.56], [7.22, 12.07, 26.89], [7.2, 6.69, 26.41], [1.88, 10.16, 26.67], [5.55, 0.38, 49.37], [0.91, 3.37, 49.37], [3.23, 1.87, 48.83], [1.98, 5.1, 47.31], [4.52, 3.62, 47.11], [1.95, 0.13, 47.11], [6.99, 1.87, 47.33], [3.23, 1.87, 45.13], [0.77, 3.46, 45.19], [5.7, 0.28, 45.19], [1.96, 0.27, 43.1], [4.51, 3.48, 43.1], [6.98, 1.87, 43.07], [3.24, 1.87, 41.05], [5.74, 0.22, 41.04], [0.73, 3.53, 41.04], [0.73, 18.01, 41.03], [6.98, 1.87, 39.01], [4.53, 3.46, 38.97], [1.94, 0.29, 38.97], [0.69, 3.51, 36.9], [5.78, 0.23, 36.9], [5.74, 5.1, 36.85], [6.98, 1.87, 34.84], [1.98, 0.31, 34.82], [4.49, 3.45, 34.82], [4.48, 18.01, 34.82], [0.73, 18.01, 32.79], [5.76, 0.25, 32.76], [0.7, 3.49, 32.77], [4.51, 3.51, 30.66], [1.93, 0.24, 30.69], [4.44, 18.06, 30.64], [5.86, 5.13, 28.58], [0.86, 3.58, 28.41], [5.62, 0.2, 28.41], [3.14, 1.87, 28.71], [2.4, 5.38, 26.21], [1.97, 0.24, 26.63], [4.44, 3.4, 26.75]], "largest_force_eV_per_A": 0.063}, "notes_on_the_results": {"warnings": ["r²SCAN all but closes Sc₂Te₃'s gap, so its edges are less sure."]}, "run_times": ["structure search with the learned potential PET-MAD and D3 (312 atoms): 851 s on 16 vCPUs (Intel Xeon).", "r²SCAN+rVV10 potentials and edges of a bulk crystal in our DFT code, 2 runs (20 to 32 atoms): 19 to 26 s each on 16 vCPUs (Intel Xeon).", "HSE06 band edges of a bulk crystal in our DFT code, 2 runs (20 to 32 atoms): 12 to 36 s each on 60 vCPUs (AMD EPYC).", "r²SCAN+rVV10 relaxation of a slab in our DFT code (312 atoms): 969 s on 60 vCPUs (Intel Xeon).", "r²SCAN+rVV10 single point of a slab in our DFT code (312 atoms): 417 s on 60 vCPUs (Intel Xeon).", "r²SCAN+rVV10 relaxation of a slab in our DFT code, 2 runs (120 to 192 atoms): 142 to 201 s each on 16 vCPUs (Intel Xeon).", "r²SCAN+rVV10 single point of a slab in our DFT code, 2 runs (120 to 192 atoms): 126 to 177 s each on 16 vCPUs (Intel Xeon).", "r²SCAN+rVV10 relaxation of a slab in our DFT code, with no result as it stopped with an error, 2 runs: 522 to 533 s each on 16 vCPUs (Intel Xeon)."]}